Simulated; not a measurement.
{"formula": "RbMnAtO6", "space_group": "P312", "property": "band gap", "method": {"name": "HSE06, without phonons or spin–orbit coupling, but for the values that name the coupling", "program": "dft", "known_error": "In our tests on 44 magnetic insulators of 3d metals, HSE06 missed the measured gap, mostly an edge of absorption, by 0.7 eV on average, and was usually too wide."}, "notes": ["Whether the gap is direct is judged in the zone of the magnetic cell, which is twice as large as the crystal's primitive cell and folds its bands.", "Excitations within a partly filled d shell can absorb light far below this gap.", "That is with the moments along c, and is only an estimate, since a magnet's band edges may be other states in the two methods.", "The remaining notes are on the crystal's structure and ground state.", "Nearly all the compounds of At from which the hull is built are copies of like elements' compounds, so a missing competing phase is likelier than usual.", "Spin–orbit coupling, left out unless a result names it, is strong in At. In our r²SCAN tests it raised four astatides' formation energies by 0.2 eV per At atom, lowered KAtF₄'s by as much, and narrowed the astatides' gaps by up to 0.9 eV.", "r²SCAN can choose the wrong magnetic order, or give one to a crystal that really has none."], "caution": "The crystal's structure or ground state is in some doubt; see the notes after the results.", "structure": {"cell": {"a": 5.182, "c": 6.407}, "sites": [["Rb", "1a", 0, 0, 0], ["Mn", "1d", "1/3", "2/3", 0.5], ["At", "1f", "2/3", "1/3", 0.5], ["O", "6l", 0.3733, -0.0167, 0.6716]], "relaxed_in": "r²SCAN", "starting_structure": "a guess, made by putting other elements into another crystal's structure, with its cell estimated from like compounds, by learned potentials and a fit to DFT's volumes"}, "values": {"band_gap_eV": 2.58, "gap_type": "indirect", "least_direct_gap_eV": 2.62, "band_gap_with_spin_orbit_eV": 2.6}, "ground_state": {"method": "r²SCAN", "program": "dft", "energy_above_hull_meV_per_atom": 126, "band_gap_eV": 1.28, "band_gap_with_spin_orbit_eV": 1.3, "magnetic_order": "antiferromagnetic"}, "notes_on_the_results": {"notes": ["The gap with spin–orbit coupling is HSE06's, plus the 0.02 eV that the coupling adds to the gap in r²SCAN on this structure.", "The remaining notes are on the crystal's structure and ground state.", "A non-collinear magnetic order, of which none was calculated, is likely to be lower."]}, "run_times": {"this_property": ["HSE06 single point with band energies (18 atoms, 30 k-points, bands at 4 k-points, spin-polarised): 2.4 min on 16 vCPUs (Intel Xeon)."]}}